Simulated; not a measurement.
{"series": "Wet etching by OH⁻, with 3 further water molecules: Si(NH₂)₃ bound to SiH₃ through a bridge", "what_changes": "the bridge", "about": "These values are gathered from the members' own records, and the series may have further members that aren't given here. A pair of members is compared in the methods that have both. The methods disagree on it if two put it in opposite orders, each by more than any stated margin, and it's otherwise too close to tell if one is within that margin. Signs are counted likewise. A percentage is null where the mean size is within the margin. Agreement between methods doesn't show that they're right.", "quantities": [{"quantity": "the free-energy barrier at 25 °C, in kJ/mol, as the largest rise from the separate reactants, their complex or an intermediate", "methods_and_checks": ["Each cluster is a free molecule, whose name gives the bond that breaks after a dash, or as atoms 1 and 2 of its SMILES, and one step's rate isn't a film's etch rate. The functionals' values are def2-TZVPD single points by PySCF 2.15.1, in SMD water unless another continuum is named, on B3LYP-D4's structures, which a learned potential proposed, and with B3LYP-D4's vibrations. Any CCSD(T) is Psi4 1.11's DLPNO, with MP2's correction to the basis limit and ωB97M-V's solvation. The separate reactants are the cluster alone, and the etchant with its waters, each at 1 mol/L but for water, which is pure. Every method's barrier is along the path whose top is the lowest found by ωB97M-V, though it may start from a minimum beside that path, and every method's highest free energy is on that same path, which needn't be the lowest by the other methods. These calculations missed their check against measurements. ωB97M-V's barriers are 13 kJ/mol (17%) off on average for molecules in water, and order 49 of 53 clearly different pairs rightly, but its differences are about as far off as the measured ones are large. Against films' etch rates it's 27 kJ/mol (30%) off for Si, Ge and their compounds, and 44 (54%) too low for metals' oxides. It orders only 24 of 35 clear pairs of films rightly, and wrongly makes nitride faster than silica in dilute HF, and Ge slower than Si in H₂O₂.", "Water's own path also runs in such a bath, so a barrier above water's doesn't mean that this etchant slows the step."], "members": [{"member": "Si(NH₂)₃–OSiH₃", "note": "Associative.", "ωB97M-V": 66.7, "PBE0-D3(BJ)": 66.9, "r²SCAN-D4": 60.2, "LC-ωPBE-D3(BJ)": 72.1, "CCSD(T)": 72.2, "ωB97M-V in C-PCM": 71.9}, {"member": "Si(NH₂)₃–NHSiH₃", "note": "Associative.", "ωB97M-V": 66.9, "PBE0-D3(BJ)": 67.7, "r²SCAN-D4": 61.2, "LC-ωPBE-D3(BJ)": 69.7, "CCSD(T)": 69.2, "ωB97M-V in C-PCM": 77.7}, {"member": "Si(NH₂)₃–N(SiH₃)₂", "note": "Associative.", "ωB97M-V": 60.8, "PBE0-D3(BJ)": 64.4, "r²SCAN-D4": 58.4, "LC-ωPBE-D3(BJ)": 67.1, "CCSD(T)": 66.4, "ωB97M-V in C-PCM": 64.2}, {"member": "Si(NH₂)₃–CH₂SiH₃", "note": "Associative.", "ωB97M-V": 104.7, "PBE0-D3(BJ)": 103.9, "r²SCAN-D4": 98.6, "LC-ωPBE-D3(BJ)": 120.1, "ωB97M-V in C-PCM": 106.5}], "agreement": {"margin": 4.0, "all methods": {"on_each_member's_sign": {"agree": 4, "disagree": 0}, "on_each_pair's_order": {"agree": 3, "disagree": 0, "too_close_to_tell": 3}}, "PBE0-D3(BJ) against ωB97M-V": {"on_each_member's_sign": {"agree": 4, "disagree": 0}, "on_each_pair's_order": {"agree": 3, "disagree": 0, "too_close_to_tell": 3}, "mean_difference": 0.95, "mean_absolute_difference_as_percent_of_the_mean_size": 1.8, "mean_absolute_difference_in_changes_between_members_as_percent_of_their_mean_size": 10.5}, "r²SCAN-D4 against ωB97M-V": {"on_each_member's_sign": {"agree": 4, "disagree": 0}, "on_each_pair's_order": {"agree": 3, "disagree": 0, "too_close_to_tell": 3}, "mean_difference": -5.18, "mean_absolute_difference_as_percent_of_the_mean_size": 6.9, "mean_absolute_difference_in_changes_between_members_as_percent_of_their_mean_size": 9.6}, "LC-ωPBE-D3(BJ) against ωB97M-V": {"on_each_member's_sign": {"agree": 4, "disagree": 0}, "on_each_pair's_order": {"agree": 4, "disagree": 0, "too_close_to_tell": 2}, "mean_difference": 7.47, "mean_absolute_difference_as_percent_of_the_mean_size": 10.0, "mean_absolute_difference_in_changes_between_members_as_percent_of_their_mean_size": 29.3}, "ωB97M-V in C-PCM against ωB97M-V": {"on_each_member's_sign": {"agree": 4, "disagree": 0}, "on_each_pair's_order": {"agree": 5, "disagree": 0, "too_close_to_tell": 1}, "mean_difference": 5.3, "mean_absolute_difference_as_percent_of_the_mean_size": 7.1, "mean_absolute_difference_in_changes_between_members_as_percent_of_their_mean_size": 21.8}, "CCSD(T) against ωB97M-V": {"on_each_member's_sign": {"agree": 3, "disagree": 0}, "on_each_pair's_order": {"agree": 1, "disagree": 0, "too_close_to_tell": 2}, "mean_difference": 4.47, "mean_absolute_difference_as_percent_of_the_mean_size": 6.9, "mean_absolute_difference_in_changes_between_members_as_percent_of_their_mean_size": 54.1}}}, {"quantity": "the path's highest free energy above the separate reactants at 25 °C, in kJ/mol", "methods_and_checks": ["Each cluster is a free molecule, whose name gives the bond that breaks after a dash, or as atoms 1 and 2 of its SMILES, and one step's rate isn't a film's etch rate. The functionals' values are def2-TZVPD single points by PySCF 2.15.1, in SMD water unless another continuum is named, on B3LYP-D4's structures, which a learned potential proposed, and with B3LYP-D4's vibrations. Any CCSD(T) is Psi4 1.11's DLPNO, with MP2's correction to the basis limit and ωB97M-V's solvation. The separate reactants are the cluster alone, and the etchant with its waters, each at 1 mol/L but for water, which is pure. Every method's barrier is along the path whose top is the lowest found by ωB97M-V, though it may start from a minimum beside that path, and every method's highest free energy is on that same path, which needn't be the lowest by the other methods. These calculations missed their check against measurements. ωB97M-V's barriers are 13 kJ/mol (17%) off on average for molecules in water, and order 49 of 53 clearly different pairs rightly, but its differences are about as far off as the measured ones are large. Against films' etch rates it's 27 kJ/mol (30%) off for Si, Ge and their compounds, and 44 (54%) too low for metals' oxides. It orders only 24 of 35 clear pairs of films rightly, and wrongly makes nitride faster than silica in dilute HF, and Ge slower than Si in H₂O₂.", "Water's own path also runs in such a bath, so a barrier above water's doesn't mean that this etchant slows the step."], "members": [{"member": "Si(NH₂)₃–OSiH₃", "ωB97M-V": 66.7, "PBE0-D3(BJ)": 66.9, "r²SCAN-D4": 60.2, "LC-ωPBE-D3(BJ)": 72.1, "CCSD(T)": 72.2, "ωB97M-V in C-PCM": 71.9}, {"member": "Si(NH₂)₃–NHSiH₃", "ωB97M-V": 66.9, "PBE0-D3(BJ)": 67.7, "r²SCAN-D4": 61.2, "LC-ωPBE-D3(BJ)": 69.7, "CCSD(T)": 69.2, "ωB97M-V in C-PCM": 77.7}, {"member": "Si(NH₂)₃–N(SiH₃)₂", "ωB97M-V": 60.8, "PBE0-D3(BJ)": 64.4, "r²SCAN-D4": 58.4, "LC-ωPBE-D3(BJ)": 67.1, "CCSD(T)": 66.4, "ωB97M-V in C-PCM": 64.2}, {"member": "Si(NH₂)₃–CH₂SiH₃", "ωB97M-V": 104.7, "PBE0-D3(BJ)": 103.9, "r²SCAN-D4": 98.6, "LC-ωPBE-D3(BJ)": 120.1, "ωB97M-V in C-PCM": 106.5}], "agreement": {"margin": 4.0, "all methods": {"on_each_member's_sign": {"agree": 4, "disagree": 0}, "on_each_pair's_order": {"agree": 3, "disagree": 0, "too_close_to_tell": 3}}, "PBE0-D3(BJ) against ωB97M-V": {"on_each_member's_sign": {"agree": 4, "disagree": 0}, "on_each_pair's_order": {"agree": 3, "disagree": 0, "too_close_to_tell": 3}, "mean_difference": 0.95, "mean_absolute_difference_as_percent_of_the_mean_size": 1.8, "mean_absolute_difference_in_changes_between_members_as_percent_of_their_mean_size": 10.5}, "r²SCAN-D4 against ωB97M-V": {"on_each_member's_sign": {"agree": 4, "disagree": 0}, "on_each_pair's_order": {"agree": 3, "disagree": 0, "too_close_to_tell": 3}, "mean_difference": -5.18, "mean_absolute_difference_as_percent_of_the_mean_size": 6.9, "mean_absolute_difference_in_changes_between_members_as_percent_of_their_mean_size": 9.6}, "LC-ωPBE-D3(BJ) against ωB97M-V": {"on_each_member's_sign": {"agree": 4, "disagree": 0}, "on_each_pair's_order": {"agree": 4, "disagree": 0, "too_close_to_tell": 2}, "mean_difference": 7.47, "mean_absolute_difference_as_percent_of_the_mean_size": 10.0, "mean_absolute_difference_in_changes_between_members_as_percent_of_their_mean_size": 29.3}, "ωB97M-V in C-PCM against ωB97M-V": {"on_each_member's_sign": {"agree": 4, "disagree": 0}, "on_each_pair's_order": {"agree": 5, "disagree": 0, "too_close_to_tell": 1}, "mean_difference": 5.3, "mean_absolute_difference_as_percent_of_the_mean_size": 7.1, "mean_absolute_difference_in_changes_between_members_as_percent_of_their_mean_size": 21.8}, "CCSD(T) against ωB97M-V": {"on_each_member's_sign": {"agree": 3, "disagree": 0}, "on_each_pair's_order": {"agree": 1, "disagree": 0, "too_close_to_tell": 2}, "mean_difference": 4.47, "mean_absolute_difference_as_percent_of_the_mean_size": 6.9, "mean_absolute_difference_in_changes_between_members_as_percent_of_their_mean_size": 54.1}}}]}